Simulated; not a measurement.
{"formula": "BaCaPd8B2", "space_group": "P6/mmm", "property": "plasma frequency and Fermi velocity", "method": {"name": "r²SCAN", "program": "The DFT code and BoltzTraP2 26.3.1", "known_error": "In our tests on 28 metals, its plasma frequencies missed the measured ones by 13% in the median and were mostly too high, most of all in the magnets Fe and FeSn, at 1.7 and 2.6 times the measured."}, "notes": ["BoltzTraP2 interpolated the bands from 231 irreducible k-points. The sums over the Fermi surface are at 300 K, without spin–orbit coupling. The plasma frequency is Drude's, unscreened. All electrons are taken to have one mean free path λ, which isn't calculated. Correlations that make electrons heavier are left out."], "structure": {"cell": {"a": 5.535, "c": 7.528}, "sites": [["Ba", "1a", 0, 0, 0], ["Ca", "1b", 0, 0, 0.5], ["Pd", "2c", "1/3", "2/3", 0], ["Pd", "6i", 0.5, 0, 0.3084], ["B", "2d", "1/3", "2/3", 0.5]], "relaxed_in": "r²SCAN", "starting_structure": "a guess, made by putting other elements into another crystal's structure, and relaxing or resizing it with learned potentials"}, "values": {"plasma_frequency_eV": 3.39, "rms_fermi_velocity_1e5_m_per_s": 4.86, "resistivity_times_mean_free_path_1e-16_ohm_m2": 22.6, "lowest_plasma_frequency_eV": 3.03, "highest_plasma_frequency_eV": 4.03, "resistivity_times_mean_free_path_along_best_axis_1e-16_ohm_m2": 16.7, "resistivity_times_mean_free_path_along_worst_axis_1e-16_ohm_m2": 27.5}, "ground_state": {"method": "r²SCAN", "program": "dft", "energy_above_hull_meV_per_atom": 0, "magnetic_order": "none"}, "notes_on_the_results": {"notes": ["The plasma frequency is 3.03 eV in the ab plane and 4.03 along c, with a root mean square of 3.39. On their own k-mesh, these sums have 0.31 states per eV and atom at the Fermi level.", "The resistivity times λ is 27.5 × 10⁻¹⁶ Ω m² in the ab plane and 16.7 along c, with a harmonic mean of 22.6."]}, "run_times": {"this_property": ["r²SCAN single point with band energies (12 atoms, 294 k-points, bands at 48 k-points): 23 s on 4 vCPUs (AMD EPYC).", "r²SCAN single point with band energies, 4 runs (12 atoms, 294 k-points): from 12 s (bands at 95 k-points) to 27 s (bands at 320 k-points) on 16 vCPUs (AMD EPYC), summing to 76 s.", "BoltzTraP2, band interpolation and Boltzmann transport, 3 runs (12 atoms, 6 bands): from 4 s (48 irreducible k-points) to 4 s (231 irreducible k-points) on 4 vCPUs (AMD EPYC), summing to 12 s.", "Together these used 23 vCPU-minutes."]}}